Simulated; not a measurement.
{"formula": "NaTlRaO3", "space_group": "C2/c", "property": "band gap", "method": {"name": "HSE06, without phonons or spin–orbit coupling, but for the values that name the coupling", "program": "dft", "known_error": "In our tests on 150 semiconductors to which it gave 1 to 4 eV, HSE06 missed the measured gap by 0.3 eV on average, and was up to about 1 eV too narrow in ionic ones."}, "notes": ["The change that spin–orbit coupling makes to the gap is from HSE06 made self-consistent with it.", "Coordinates of k are in the reciprocal axes of the conventional cell.", "The remaining notes are on the crystal's structure and ground state.", "Nearly all the compounds of Ra from which the hull is built are copies of like elements' compounds, so a missing competing phase is likelier than usual."], "structure": {"cell": {"a": 5.938, "b": 11.818, "c": 5.96, "beta": 103.17}, "sites": [["Na", "4e", 0, 0.0614, 0.25], ["Tl", "4e", 0, 0.4402, 0.25], ["Ra", "4e", 0, 0.7547, 0.25], ["O", "4e", 0, 0.2578, 0.25], ["O", "8f", 0.2338, 0.4425, 0.9899]], "relaxed_in": "r²SCAN", "starting_structure": "a guess, made by putting other elements into another crystal's structure, with its cell estimated from like compounds, by learned potentials and a fit to DFT's volumes"}, "values": {"band_gap_eV": 2.24, "gap_type": "direct", "valence_top_at": "Γ", "conduction_bottom_at": "Γ", "least_direct_gap_eV": 2.24, "band_gap_with_spin_orbit_eV": 2.23, "least_direct_gap_with_spin_orbit_eV": 2.23}, "ground_state": {"method": "r²SCAN", "program": "dft", "energy_above_hull_meV_per_atom": 0, "band_gap_eV": 1.44, "band_gap_with_spin_orbit_eV": 1.42, "magnetic_order": "none"}, "notes_on_the_results": {"notes": ["The valence bands are as high at a point near k = (0.17, 0, 0), to within 0.01 eV."]}, "run_times": {"this_property": ["HSE06 single point with band energies (12 atoms, 90 k-points, bands at 5 k-points): 39 s on 32 vCPUs (Intel Xeon).", "HSE06 single point with band energies (12 atoms, 3×3×3 k-mesh, bands at 1 k-point): 9 s on 16 vCPUs (Intel Xeon).", "HSE06+SOC single point with band energies (12 atoms, 3×3×3 k-mesh, bands at 1 k-point): 4.8 min on 32 vCPUs (Intel Xeon).", "Together these used 2.9 vCPU-hours."]}}